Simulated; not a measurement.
{"material": "R3m MoS₂(0001) on Pnma SrIn₂O₄(100)", "family": "junctions of semiconductors and insulators", "design": {"substrate": "SrIn2O4", "film": "MoS2 R3m", "fit": 1}, "method": "One abrupt interface between two stoichiometric slabs in vacuum, at 0 K, with the film strained to the substrate. Indices are on the axes of each space group's standard setting. Each crystal was relaxed beforehand in r²SCAN+rVV10 in VASP. The learned potential PET-MAD ranked its faces and endings, and with D3 chose the arrangement, and but for magnetic metals and some other magnets set the film's thinning and inner displacements and each slab's far face, which DFT holds as they are. r²SCAN+rVV10 in our DFT code (PAW, 480 eV, dipole correction) relaxed up to 6 Å on each side of the interface, and the same atoms of each slab alone, for up to three pairs of endings. The values are those of the pair with the highest work of separation less the cost of its two cuts, which is the potential's less what the bare slabs gain in DFT. Band edges are those of the unstrained bulk crystals in HSE06, plus any spin–orbit shift from r²SCAN in VASP, lined up by the atoms' potentials in each slab's middle, and followed to the interface along any field there.", "check_against_measurements": {"summary": "The valence offsets were compared with published measurements on 103 pairs, whatever face was measured, and the conduction offsets on 40, many of them derived from measured gaps. They were 0.91 and 0.93 eV off (root mean square). Half of the valence offsets were within 0.38 eV, but 19 missed by over 1 eV, and the worst by 3.9 eV. Sorted afterwards, those with a face that is said to be made neutral by a partly filled plane, or with a warning of a field, did no better than predicting no change, and those with a gap of over 6 eV were about 1.2 eV off. The work and the dipole are unchecked. About a fifth of the library was added after this comparison: most of its magnets, ordered alloys and semimetals, every crystal of over 24 atoms, and those with Pr, Nd or a noble gas.", "properties": {"valence offset": {"bar": "missed, with a mean error in a change of 0.92 eV, against a bar of 0.35 and 1.76 for predicting no change", "least_change_taken_as_resolved": "0.95 eV"}, "conduction offset": {"bar": "missed, with a mean error in a change of 0.70 eV, against a bar of 0.35 and 1.42 for predicting no change", "least_change_taken_as_resolved": "0.95 eV"}}}, "known_limit": "Our DFT code often warns that a k-mesh, which is shifted off Γ, lacks the crystal's symmetry. For 107 bulk crystals with that warning, the HSE06 gaps were within 0.1 eV of VASP's. Its effect on the slabs is untested.", "warnings": ["Only those faces of SrIn₂O₄ that have small cells were tried, so it may have one of lower energy.", "Nothing tests how far the two crystals would react in time, or whether this interface could be grown. Other faces, endings or oxygen contents can give very different values."], "substrate": {"formula": "SrIn2O4", "space_group": "Pnma", "lattice_lengths_A": [9.829, 3.275, 11.516], "face": "(100)", "cells_in_the_ending": 1, "outer_planes_before_relaxing": "O, In₂O at 0.4 Å, O at 1.0 Å, O at 1.4 Å", "on_the_relaxed_bare_face": "each element's outermost atom lies at a depth of 0.0 Å for O, 0.4 Å for In and 3.5 Å for Sr", "hse06_gap_eV": 3.49, "r2scan_rvv10_gap_without_spin_orbit_coupling_eV": 2.58, "spin_orbit_coupling_included": true, "bare_ionisation_energy_eV": 7.34, "bare_electron_affinity_eV": 3.85}, "film": {"formula": "MoS2", "space_group": "R3m", "lattice_lengths_A": [3.178, 3.178, 18.608], "face": "(0001)", "cells_in_the_ending": 1, "outer_planes_before_relaxing": "S, Mo at 1.6 Å", "on_the_relaxed_bare_face": "each element's outermost atom lies at a depth of 0.0 Å for S and 1.5 Å for Mo", "note": "The lattice lengths are the unstrained crystal's, and the bare levels the strained film's.", "hse06_gap_eV": 1.41, "r2scan_rvv10_gap_without_spin_orbit_coupling_eV": 1.02, "spin_orbit_coupling_included": true, "bare_ionisation_energy_eV": 5.92, "bare_electron_affinity_eV": 4.51}, "fit": "4 cells of MoS₂(0001) on 1 of SrIn₂O₄(100), with [1-210] along [010], in 37.7 Å² and 104 atoms; the film is strained by +4.6% and +3.1% in the plane and −1.7% along its normal", "values": {"valence_offset_eV": 0.87, "conduction_offset_eV": -1.21, "work_of_separation_J_per_m2": 0.58, "shortest_distance_across_A": 2.67, "interface_dipole_eV": -0.56, "alignment": "straddling (type I), with the lower conduction edge in MoS₂ and the higher valence edge in MoS₂"}, "standard_errors": {"work_of_separation_J_per_m2": 0.07, "valence_offset_eV": 0.29, "conduction_offset_eV": 0.29, "interface_dipole_eV": 0.65, "shortest_distance_across_A": 0.23}, "definitions": {"valence_offset_eV": "The film's valence edge less the substrate's.", "conduction_offset_eV": "The film's conduction edge less the substrate's.", "work_of_separation_J_per_m2": "The energy to part the interface into two relaxed slabs, with the film still strained.", "shortest_distance_across_A": "The shortest distance between an atom of the substrate and one of the film.", "interface_dipole_eV": "How far joining raises the film's levels against the substrate's, from where a common vacuum level puts them.", "standard_errors": "Rough allowances for tied endings, a field in a slab, charge in r²SCAN's bands or a semimetal's gap on the k-mesh. They aren't statistical, and leave out the method's own error."}, "search": ["the learned potential PET-MAD, with D3's dispersion, relaxed 48 placings of 3 pairs of endings, and has a work of separation of 0.65 J/m² for this one", "SrIn₂O₄ ends, before relaxing and in one cell of its face, in O, In₂O at 0.4 Å, O at 1.0 Å, O at 1.4 Å", "MoS₂ ends, before relaxing and in one cell of its face, in S, Mo at 1.6 Å"], "other_endings": ["in the same DFT with SrIn₂O₄ ending in Sr, O at 0.4 Å, O at 1.2 Å, In₂O at 1.6 Å (the cut goes through a plane of Sr₂, and leaves it partly filled, with Sr), which ranks 0.01 J/m² behind: valence offset +0.29 eV, conduction offset −1.79 eV, dipole +0.74 eV and work of separation 0.43 J/m², with a bare ionisation energy of 5.46 eV for SrIn₂O₄ and S–Sr nearest across (its joined cell's furthest atom, of Sr, moved 0.25 Å)", "in the same DFT with SrIn₂O₄ ending in O, Sr₂ at 0.4 Å, O at 0.8 Å, O at 1.7 Å, which ranks 0.05 J/m² behind: valence offset +0.43 eV, conduction offset −1.65 eV, dipole +1.25 eV and work of separation 0.52 J/m², with a bare ionisation energy of 5.09 eV for SrIn₂O₄ and S–O nearest across (its joined cell's furthest atom, of O, moved 0.25 Å; less sure, for states deep in a bare slab's gap)", "another pair of endings ties with the first, in this ranking or in the potential's alone, so its values could have come first"], "bonding": "shortest distance across 2.67 Å (S–O, the film's atom first); contacts within 1.17 times their covalent radii and 0.7 Å of both atoms' shortest: S–In 5.3 per nm² at 2.82–2.88 Å", "structure": {"cell_A": [[3.275, 0.0, 0.0], [0.0, 11.516, 0.0], [0.0, 0.0, 56.0]], "symbols": "O Sr Sr O O In O In O O In O In O O Sr Sr O O In O In O O In O In O O Sr Sr O O In O In O O In O In O O Sr Sr O O In O In O O In O In O S Mo S S Mo S S Mo S S Mo S S Mo S S Mo S S Mo S S Mo S S Mo S S Mo S S Mo S S Mo S S Mo S S Mo S S Mo S S Mo S", "substrate_atoms": 56, "positions_from_the_learned_potential_A": [[2.46, 7.84, 6.98], [0.82, 9.39, 7.18], [2.46, 3.89, 7.47], [0.82, 2.05, 7.71], [0.82, 5.4, 8.44], [2.45, 6.97, 8.84], [2.46, 10.64, 8.76], [2.46, 1.25, 8.96], [0.82, 8.21, 9.56], [2.46, 3.24, 9.93], [0.82, 10.22, 10.32], [0.82, 0.82, 10.44], [0.82, 4.53, 10.48], [2.46, 5.98, 10.82], [2.46, 9.62, 11.69], [0.82, 7.52, 12.05], [2.46, 1.76, 12.17], [0.82, 3.83, 12.53], [0.82, 0.24, 13.37], [2.46, 10.29, 13.77], [2.46, 6.62, 13.77], [2.46, 4.48, 13.88], [0.82, 9.01, 14.35], [2.46, 2.5, 14.79], [0.82, 7.04, 15.25], [0.82, 4.9, 15.36], [0.82, 1.22, 15.36], [2.46, 11.28, 15.76], [2.46, 7.68, 16.6], [0.82, 9.76, 16.97], [2.46, 4.0, 17.08], [0.82, 1.93, 17.45], [0.82, 5.52, 18.29], [2.46, 6.98, 18.68], [2.46, 10.66, 18.69], [2.46, 1.28, 18.79], [0.82, 8.26, 19.26], [2.46, 3.25, 19.7], [0.82, 10.24, 20.17], [0.82, 0.86, 20.28], [0.82, 4.53, 20.28], [2.46, 6.01, 20.64], [2.46, 9.55, 21.5], [0.82, 7.52, 21.79], [2.46, 1.77, 21.97], [0.82, 3.88, 22.38], [0.82, 0.14, 23.08], [2.46, 10.26, 23.63], [2.45, 6.65, 23.54], [2.46, 4.42, 23.86], [0.82, 8.94, 24.14], [2.46, 2.41, 24.47], [0.82, 7.03, 24.87], [0.82, 5.02, 25.18], [0.82, 1.15, 25.03], [2.46, 11.38, 25.46], [2.43, 10.11, 49.02], [2.43, 0.51, 47.5], [2.43, 10.11, 45.98], [0.79, 9.14, 42.96], [0.79, 11.05, 41.44], [0.79, 9.14, 39.92], [0.79, 11.06, 36.87], [2.43, 10.09, 35.35], [0.79, 11.06, 33.83], [2.43, 10.07, 30.85], [2.43, 0.47, 29.33], [2.43, 10.09, 27.8], [0.79, 1.47, 49.02], [0.79, 3.39, 47.5], [0.79, 1.47, 45.98], [2.43, 0.5, 42.96], [2.43, 2.42, 41.44], [2.43, 0.5, 39.92], [2.43, 2.42, 36.87], [0.79, 1.46, 35.35], [2.43, 2.42, 33.83], [0.79, 1.45, 30.84], [0.8, 3.38, 29.32], [0.79, 1.45, 27.85], [2.43, 4.35, 49.02], [2.43, 6.27, 47.5], [2.43, 4.35, 45.98], [0.79, 3.38, 42.96], [0.79, 5.29, 41.44], [0.79, 3.38, 39.92], [0.79, 5.3, 36.87], [2.43, 4.33, 35.35], [0.79, 5.3, 33.83], [2.43, 4.36, 30.83], [2.43, 6.22, 29.25], [2.43, 4.29, 27.77], [0.79, 7.23, 49.02], [0.79, 9.14, 47.5], [0.79, 7.23, 45.98], [2.43, 6.26, 42.96], [2.43, 8.17, 41.44], [2.43, 6.26, 39.92], [2.43, 8.18, 36.87], [0.79, 7.21, 35.35], [2.43, 8.18, 33.83], [0.79, 7.18, 30.78], [0.79, 9.13, 29.31], [0.79, 7.23, 27.75]], "relaxed_positions_A": [[2.46, 7.84, 6.98], [0.82, 9.39, 7.18], [2.46, 3.89, 7.47], [0.82, 2.05, 7.71], [0.82, 5.4, 8.44], [2.45, 6.97, 8.84], [2.46, 10.64, 8.76], [2.46, 1.25, 8.96], [0.82, 8.21, 9.56], [2.46, 3.24, 9.93], [0.82, 10.22, 10.32], [0.82, 0.82, 10.44], [0.82, 4.53, 10.48], [2.46, 5.98, 10.82], [2.46, 9.62, 11.69], [0.82, 7.52, 12.05], [2.46, 1.76, 12.17], [0.82, 3.83, 12.53], [0.82, 0.24, 13.37], [2.46, 10.29, 13.77], [2.46, 6.62, 13.77], [2.46, 4.48, 13.88], [0.82, 9.01, 14.35], [2.46, 2.5, 14.79], [0.82, 7.04, 15.25], [0.82, 4.9, 15.36], [0.82, 1.22, 15.36], [2.46, 11.28, 15.76], [2.46, 7.68, 16.6], [0.82, 9.76, 16.97], [2.46, 4.0, 17.08], [0.82, 1.93, 17.45], [0.82, 5.52, 18.29], [2.46, 6.98, 18.68], [2.46, 10.66, 18.69], [2.46, 1.28, 18.79], [0.82, 8.26, 19.26], [2.46, 3.25, 19.7], [0.82, 10.24, 20.17], [0.82, 0.86, 20.28], [0.82, 4.53, 20.28], [2.46, 6.0, 20.64], [2.46, 9.55, 21.51], [0.82, 7.51, 21.78], [2.46, 1.78, 21.97], [0.82, 3.88, 22.4], [0.82, 0.14, 23.08], [2.46, 10.26, 23.62], [2.45, 6.64, 23.55], [2.45, 4.42, 23.87], [0.82, 8.94, 24.15], [2.46, 2.42, 24.5], [0.82, 7.04, 24.87], [0.82, 5.02, 25.2], [0.82, 1.15, 25.02], [2.46, 11.38, 25.46], [2.43, 10.11, 49.03], [2.43, 0.51, 47.51], [2.43, 10.11, 45.99], [0.79, 9.14, 42.97], [0.79, 11.06, 41.45], [0.79, 9.14, 39.93], [0.79, 11.06, 36.88], [2.43, 10.1, 35.36], [0.79, 11.06, 33.84], [2.43, 10.07, 30.84], [2.43, 0.46, 29.32], [2.43, 10.08, 27.79], [0.8, 1.48, 49.03], [0.8, 3.39, 47.51], [0.79, 1.47, 45.99], [2.43, 0.5, 42.97], [2.43, 2.42, 41.45], [2.43, 0.5, 39.93], [2.43, 2.42, 36.88], [0.79, 1.46, 35.36], [2.43, 2.42, 33.84], [0.8, 1.45, 30.82], [0.8, 3.37, 29.3], [0.8, 1.44, 27.82], [2.43, 4.35, 49.03], [2.43, 6.27, 47.51], [2.43, 4.35, 45.99], [0.79, 3.38, 42.97], [0.79, 5.3, 41.45], [0.79, 3.38, 39.93], [0.79, 5.3, 36.88], [2.43, 4.34, 35.36], [0.79, 5.3, 33.84], [2.43, 4.34, 30.8], [2.43, 6.21, 29.23], [2.44, 4.29, 27.75], [0.8, 7.23, 49.03], [0.8, 9.15, 47.51], [0.79, 7.23, 45.99], [2.43, 6.26, 42.97], [2.43, 8.18, 41.45], [2.43, 6.26, 39.93], [2.43, 8.18, 36.88], [0.79, 7.22, 35.36], [2.43, 8.18, 33.84], [0.8, 7.17, 30.76], [0.8, 9.12, 29.31], [0.8, 7.23, 27.74]], "largest_force_eV_per_A": 0.036}, "run_times": ["structure search with the learned potential PET-MAD and D3 (104 atoms): 293 s on 16 vCPUs (AMD EPYC).", "r²SCAN+rVV10 potentials and edges of a bulk crystal in our DFT code, 2 runs (3 to 28 atoms): 9 to 10 s each on 16 vCPUs (AMD EPYC).", "HSE06 band edges of a bulk crystal in our DFT code (28 atoms): 8 s on 60 vCPUs (AMD EPYC).", "HSE06 band edges of a bulk crystal in our DFT code (3 atoms): 17 s on 16 vCPUs (AMD EPYC).", "r²SCAN+rVV10 relaxation of a slab in our DFT code, 7 runs (48 to 104 atoms): 49 to 558 s each on 16 vCPUs (AMD EPYC, Intel Xeon).", "r²SCAN+rVV10 single point of a slab in our DFT code, 7 runs (48 to 104 atoms): 25 to 285 s each on 16 vCPUs (AMD EPYC, Intel Xeon)."]}